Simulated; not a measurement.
{"formula": "MoO3", "space_group": "Pnma", "property": "orbital make-up of the electronic states", "method": {"name": "r²SCAN, with Löwdin's projections of the states", "program": "our DFT code", "known_error": "In our tests on 61 crystals, our DFT code and VASP agreed within 0.05 eV on a centre and 1 point on a share nine times in ten, but another choice of orbitals often changes a share by 10 to 60% of itself, and typically moves a centre by 0.1 eV, or by 0.3 for an early metal's d and 0.7 for a metal's p."}, "notes": ["Our DFT code projects the states on free atoms' orbitals, made orthogonal by Löwdin's method, and our own script averages over energy, so counts and shares are approximate.", "A shell's centre is the mean energy of the middle 80% of its filled states, over all its element's atoms, and its marks are the means around their 10% and 90% points. Its count includes its share of the bonds, so a formally empty shell has one too.", "What a shell has below the lowest energy that is counted, as in the 2s bands of N, O and F, is left out, so its count can be short.", "Energies are from the valence-band top, and states are counted down to −12 eV. A shell may have gaps between its marks, so its centre is a mean and needn't be a level. Weight in a distant band can pull a mark far out, and the centre too.", "The shares of the highest filled and the lowest empty state are means over any states that are degenerate with them. Those within 0.3 eV can differ, since a flatter band nearby can outweigh that state.", "The rest of the states lies in shells that aren't named, such as most elements' outer s, or in no orbital, as between the atoms. Most metals' empty p shells aren't projected on, so their neighbours' counts and shares take in part of that weight.", "The remaining notes are on the crystal's structure and ground state.", "A crystal with this formula and space group has been made, but this one began from another, predicted structure, and needn't have the same arrangement of atoms.", "The gap in r²SCAN is typically 20 to 30% too narrow, by our tests."], "structure": {"cell": {"a": 7.186, "b": 5.565, "c": 5.523}, "sites": [["Mo", "4c", 0.2592, 0.25, 0.167], ["O", "4c", 0.4968, 0.25, 0.3115], ["O", "8d", 0.2151, 0.5078, 0.4743]], "relaxed_in": "r²SCAN", "starting_structure": "a guess, made by putting other elements into another crystal's structure, and relaxing or resizing it with learned potentials"}, "values": {"filled_shells": {"Mo 4d": {"electrons_per_atom": 3.3, "centre_eV": -4.22, "lower_mark_eV": -5.8, "upper_mark_eV": -2.5}, "O 2p": {"electrons_per_atom": 4.7, "centre_eV": -2.54, "lower_mark_eV": -5.2, "upper_mark_eV": -0.6}}, "shares_within_0.3_eV_of_the_valence_band_top_percent": {"O 2p": 99, "the rest": 1}, "shares_within_0.3_eV_of_the_conduction_band_bottom_percent": {"Mo 4d": 73, "O 2p": 23, "the rest": 4}, "shares_of_the_highest_filled_state_percent": {"O 2p": 99, "the rest": 1}, "shares_of_the_lowest_empty_state_percent": {"Mo 4d": 80, "O 2p": 15, "the rest": 5}}, "ground_state": {"method": "r²SCAN", "program": "our DFT code", "energy_above_hull_meV_per_atom": 0, "magnetic_order": "none"}, "run_times": {"this_property": ["Our DFT code, r²SCAN single point with density of states (16 atoms, 100 k-points, 800-point k-mesh for the density of states): 20 s on 16 vCPUs (AMD EPYC)."]}}